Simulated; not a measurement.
{"material": "amorphous As₄₈S₅₂", "family": "chalcogenide glasses", "design": {"Ge": 0, "As": 48, "Sb": 0, "Si": 0, "Ga": 0, "chalcogens": {"S": 100}}, "nominal_atomic_percent": {"As": 48, "S": 52.0}, "method": "One small cell of this glass, which a learned potential quenched from the melt. r²SCAN-D3 in the DFT code relaxed the atoms without spin, in a cell whose volume the potential had set, and HSE06 was run on the result. A gap lies between a cell's highest filled and lowest empty levels at Γ. The gap without tail states leaves about four orbitals per hundred atoms out of each band. The formation energy is from the elements' crystals, with no correction. The quench is many orders of magnitude faster than any real melt's, and the glass has no hydrogen or pores, so a deposited film may be denser or lighter. This composition may crystallise or unmix when it is really melted. In tests r²SCAN-D3 lowered the potential's resting cells by 20 to 75 meV/atom, so the potential's structures are approximate.", "check_against_measurements": "None of these values has been checked against measurements.", "atoms_in_the_cell": {"As": 38, "S": 41}, "shows_crystalline_order": false, "formation_energy_ev_per_atom": -0.035, "r2scan_gap_ev": 0.308, "r2scan_gap_without_tail_states_ev": 1.899, "hse06_gap_ev": 0.653, "hse06_gap_without_tail_states_ev": 2.446, "relaxation": {"converged": true, "steps": 14, "energy_change_ev": -1.623, "largest_force_left_ev_per_angstrom": 0.049}, "structure_from_the_learned_potential": {"cubic_cell_side_angstrom": 12.947, "positions_angstrom": {"As": [[6.796, 12.859, 7.877], [9.589, 5.161, 3.74], [7.005, 9.043, 12.629], [10.755, 1.242, 6.559], [8.353, 5.624, 0.171], [4.497, 8.777, 12.49], [2.983, 0.683, 8.864], [12.007, 8.8, 2.319], [7.948, 0.77, 11.029], [11.893, 2.94, 5.045], [7.23, 2.338, 7.146], [12.257, 7.647, 10.445], [1.076, 5.553, 8.124], [0.811, 11.762, 5.213], [3.538, 0.024, 1.141], [2.106, 11.456, 11.415], [10.177, 0.503, 12.122], [8.072, 0.356, 4.533], [4.468, 6.712, 1.963], [8.442, 11.575, 1.545], [2.233, 3.599, 4.524], [2.946, 11.09, 6.461], [7.162, 8.959, 3.935], [7.813, 8.574, 7.366], [8.706, 3.148, 10.735], [0.733, 10.655, 9.429], [11.472, 10.509, 10.429], [7.17, 6.624, 10.192], [6.92, 6.993, 2.352], [1.672, 1.572, 0.48], [10.51, 5.605, 1.446], [4.952, 8.605, 5.08], [10.966, 9.817, 4.418], [3.647, 3.125, 12.875], [12.517, 2.383, 8.947], [1.777, 6.7, 4.817], [4.921, 2.117, 9.714], [12.435, 12.27, 2.109]], "S": [[0.447, 1.734, 3.982], [1.235, 5.167, 3.224], [10.509, 2.949, 8.029], [1.286, 8.461, 9.585], [8.359, 7.701, 5.32], [1.313, 11.285, 3.03], [10.119, 2.959, 3.596], [3.406, 5.39, 5.632], [3.877, 2.969, 2.998], [7.355, 4.988, 3.289], [12.141, 5.583, 9.378], [7.109, 8.9, 10.375], [12.825, 9.763, 5.724], [9.308, 0.712, 1.238], [4.256, 10.74, 4.681], [4.049, 8.939, 1.758], [4.991, 1.291, 12.885], [10.667, 2.706, 11.815], [1.066, 3.311, 7.521], [4.569, 6.513, 12.64], [3.701, 0.269, 6.758], [5.533, 8.812, 7.262], [7.74, 11.738, 6.157], [6.519, 1.923, 5.07], [10.999, 12.028, 3.917], [0.038, 6.317, 6.247], [10.089, 7.819, 1.574], [7.913, 6.425, 8.095], [9.253, 6.336, 11.161], [6.997, 11.304, 12.725], [10.852, 8.824, 9.102], [7.453, 3.63, 12.586], [8.638, 12.642, 9.188], [12.485, 0.41, 7.766], [11.746, 10.497, 0.855], [5.311, 3.325, 7.861], [6.81, 12.281, 2.935], [3.828, 0.948, 3.243], [3.84, 11.847, 9.996], [3.488, 3.593, 10.642], [1.167, 0.596, 11.449]]}}, "structure_relaxed_by_dft": {"cubic_cell_side_angstrom": 12.947, "positions_angstrom": {"As": [[6.826, 12.786, 7.987], [9.432, 5.193, 3.838], [6.824, 9.087, 12.706], [10.811, 1.345, 6.601], [8.355, 5.583, 0.155], [4.352, 8.805, 12.558], [3.038, 0.521, 8.992], [12.216, 8.648, 2.344], [8.182, 0.716, 10.862], [11.719, 3.026, 4.948], [7.096, 2.257, 7.092], [12.923, 7.504, 10.592], [1.638, 5.51, 7.741], [0.803, 12.031, 5.077], [3.59, 0.132, 1.164], [2.166, 11.343, 11.514], [10.274, 0.071, 12.019], [7.894, 0.312, 4.531], [4.467, 6.677, 2.006], [8.319, 11.44, 1.558], [1.606, 3.558, 4.134], [2.82, 11.2, 6.375], [6.835, 8.984, 3.981], [7.464, 8.657, 7.43], [9.199, 3.012, 10.872], [1.101, 10.625, 9.356], [11.634, 10.738, 9.626], [7.42, 6.677, 10.34], [6.932, 7.036, 2.382], [1.643, 1.532, 0.479], [10.417, 5.571, 1.572], [4.609, 8.624, 5.055], [11.163, 9.698, 4.441], [3.501, 3.232, 12.825], [12.754, 2.552, 8.881], [1.566, 6.866, 4.786], [4.846, 2.106, 9.682], [12.356, 12.132, 1.975]], "S": [[0.013, 2.108, 3.277], [1.073, 5.445, 3.015], [10.726, 3.169, 7.953], [1.626, 8.474, 9.308], [8.164, 7.943, 5.425], [1.266, 11.261, 2.962], [9.68, 2.945, 3.98], [3.138, 5.656, 5.806], [3.523, 2.998, 2.976], [7.164, 5.122, 3.548], [12.861, 5.505, 9.847], [7.188, 8.953, 10.463], [12.895, 10.085, 5.861], [9.329, 0.471, 1.099], [4.134, 10.835, 4.628], [3.966, 8.898, 1.855], [5.029, 1.588, 0.174], [11.126, 2.141, 11.795], [1.382, 3.25, 7.416], [4.392, 6.531, 12.667], [3.85, 0.193, 6.923], [5.171, 8.585, 7.206], [7.36, 11.67, 6.163], [6.334, 1.839, 5.025], [10.798, 11.745, 3.672], [0.019, 6.38, 6.409], [10.147, 7.806, 1.866], [7.929, 6.544, 8.164], [9.477, 6.297, 11.272], [6.811, 11.324, 12.768], [11.104, 8.694, 9.462], [7.95, 3.378, 12.697], [8.918, 12.847, 8.904], [12.596, 0.53, 7.772], [11.923, 10.278, 0.789], [5.167, 3.272, 7.771], [6.706, 12.427, 2.814], [3.639, 0.977, 3.291], [4.037, 11.896, 10.37], [3.413, 3.579, 10.571], [1.023, 0.367, 11.582]]}}, "run_times": ["a learned potential's quench at 0.5 K/ps in LAMMPS, 4 melts to a run, 4 runs (400 atoms): 5,148 to 5,227 s each on 4 vCPUs (Intel Xeon).", "a learned potential's quench of 6 small cells in LAMMPS (79 atoms): 231 s on 4 vCPUs (AMD EPYC).", "r²SCAN-D3 relaxation, 6 runs (79 to 80 atoms): 128 to 319 s each on 16 vCPUs (AMD EPYC, Intel Xeon).", "r²SCAN-D3 single point, 6 runs (79 to 80 atoms): 7 to 25 s each on 16 vCPUs (AMD EPYC, Intel Xeon).", "HSE06 single point, 6 runs (79 to 80 atoms): 21 to 62 s each on 16 vCPUs (AMD EPYC, Intel Xeon)."]}